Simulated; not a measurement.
{"property": "how strain changes a point defect's energies", "host": "silicon", "formula": "Si", "defect": "Sn on a site of Si paired with an interstitial C", "symbol": "Sn_Si–C_i", "method": "Plane-wave PAW DFT, in a supercell of 256 sites with one k-point away from Γ, Gaussian smearing of 0.01 eV and no symmetry, at 0 K and without vibrations, dispersion or spin–orbit coupling. Each charge starts from its own lowest site, structure and spin, which a search of many sites, rebonded shapes and random moves had found in r²SCAN and HSE06, without strain and with an older build. HSE06 relaxed the atoms to 0.005 eV/Å without strain, and to 0.01 at each strain of the series. DD-r²SCAN and r²SCAN each moved the atoms again, without strain. Each method has its own lattice and elastic constants, and its cutoff's middle is 390 eV in HSE06, 450 eV in DD-r²SCAN and 450 eV in r²SCAN. DD-r²SCAN is a dielectric-dependent global hybrid on r²SCAN, whose 8.5% of exact exchange is the inverse of r²SCAN's optical permittivity. G₀W₀ gives only the slope of the host's gap, on r²SCAN's orbitals and lattice and among 6×6×6 k-points, and warned that its gap or screening isn't converged. Each relaxed cell was searched for lower electronic states, with an open shell's net spin held. A strained one starts from the unstrained structure and magnetic order, so another form may come lower under strain. Dipoles come from the stress less the perfect supercell's, averaged over the defect's own symmetry. Charged formation energies have Kumagai and Oba's correction, with r²SCAN's static permittivity and its slope in the strain. Their dipoles take the band edge's own slope, in place of the program's estimated offset.", "known_error": "Against measurements, and as a share of their mean size, HSE06 missed the volumes of 12 dopants in Si, Ge, GaAs and diamond by 20% on average, the pressure shifts of 16 levels in Si, Ge, GaAs and InP by 19%, and the traceless dipoles of 6 defects in Si and diamond by 26%, with every clear sign right. Most of those levels' shifts are largely the band's own. No other host was checked, and so no oxide or nitride.", "definitions": "Strain and stress are positive in tension. The conventional cell's a lies along x and its b in the plane of x and y, and tensors are listed as xx, yy, zz, yz, xz and xy. The elastic dipole is minus the formation energy's slope in the strain, with the atoms' chemical potentials fixed. The relaxation volume is that energy's slope in the pressure, where 1 Å³ is 6.24 meV/GPa. It's the crystal's change of volume at a fixed number of sites. An atom's listed neighbours are only its nearest, and may leave out bonds that are over about a tenth longer. A charged defect's values depend on where its electrons go, and have the Fermi level tied to the valence band's top unless they name the conduction band. Where a strain splits either edge, dipoles and slopes take its mean, while the series takes the highest valence state and the lowest conduction one. Under biaxial strain the crystal is a film on the named plane with a free face, and under uniaxial stress a bar along the named direction with free sides, both by linear elasticity. Slopes are for the printed orientation under each equivalent plane or direction. The series takes at each sign the one that lowers the energy most, as if the defect could turn. Each charge is oriented and turned by itself, so the difference of two charges' printed slopes needn't be a level's.", "notes": [], "host_crystal": {"space_group": "Fd-3m", "a_b_c_Å": {"HSE06": [5.439, 5.439, 5.439], "DD-r²SCAN": [5.438, 5.438, 5.438], "r²SCAN": [5.444, 5.444, 5.444]}, "volume_per_atom_Å3": {"HSE06": 20.11, "DD-r²SCAN": 20.1, "r²SCAN": 20.17}, "bulk_modulus_GPa": {"HSE06": 98, "DD-r²SCAN": 99, "r²SCAN": 97}, "elastic_constants_in_HSE06_GPa": {"C11": 169, "C12": 63, "C44": 81}, "band_gap_eV": {"HSE06": 1.14, "DD-r²SCAN": 1.13, "r²SCAN": 0.77}, "gap_under_pressure_meV_per_GPa": {"HSE06": -17.8, "DD-r²SCAN": -17.0, "r²SCAN": -17.7, "G₀W₀": -15.4}, "dipole_to_add_per_unit_charge_for_the_conduction_band_in_HSE06_eV": [-1.7, -1.7, -1.7, 0.0, 0.0, 0.0]}, "states": [{"charge": 1, "net_spin_μB": 1, "structure_in_HSE06": {"point_group_within_0.04_Å": "m", "in_words": "One C lies between the sites, with 3 Si at 1.77 to 1.83 Å. One Sn has 4 Si at 2.54 to 2.69 Å, and lies 0.31 Å from a site of Si, which in the perfect crystal has 4 neighbours at a mean 2.35 Å. One Si has 1 C at 1.77 Å and 2 Si at 2.31 Å, and lies 0.70 Å from a site of Si, which in the perfect crystal has 4 neighbours at a mean 2.35 Å. The host's other largest moves are Si by 0.56 Å. The largest moments, in μB, are 0.43 on C.", "nearest_atoms_Å": ["Si -0.63 0.63 0.76", "C -1.00 1.00 -0.94", "Sn 1.63 -1.63 0.19", "Si -2.23 2.23 -1.47", "Si 0.21 -0.21 -1.61", "Si 0.66 2.29 1.71", "Si -2.29 -0.66 1.71", "Si 0.36 -3.30 1.63", "Si 3.30 -0.36 1.63", "Si 3.17 -3.17 -1.29"]}, "elastic_dipole_eV": {"HSE06": [8.0, 8.0, 21.4, -3.3, 3.3, 5.7], "DD-r²SCAN": [8.1, 8.1, 21.8, -3.4, 3.4, 5.8], "r²SCAN": [7.9, 7.9, 21.5, -3.3, 3.3, 5.6]}, "relaxation_volume_Å3": {"HSE06": 20.4, "DD-r²SCAN": 20.5, "r²SCAN": 20.6}, "relaxation_volume_with_the_Fermi_level_at_the_conduction_band_Å3": {"HSE06": 17.6, "DD-r²SCAN": 17.7, "r²SCAN": 17.8}, "slopes_of_the_formation_energy": {"meV_per_%_of_biaxial_strain": {"(0 0 1)": {"HSE06": -2, "DD-r²SCAN": -2, "r²SCAN": -1}, "(0 1 0), (1 0 0)": {"HSE06": -234, "DD-r²SCAN": -239, "r²SCAN": -236}}, "meV_per_%_of_strain_under_uniaxial_stress": {"[1 1 0]": {"HSE06": -62, "DD-r²SCAN": -62, "r²SCAN": -60}, "[1 -1 0]": {"HSE06": 60, "DD-r²SCAN": 61, "r²SCAN": 59}, "[1 0 -1], [0 1 1]": {"HSE06": -74, "DD-r²SCAN": -76, "r²SCAN": -76}, "[1 0 1], [0 1 -1]": {"HSE06": -145, "DD-r²SCAN": -148, "r²SCAN": -146}}}}, {"charge": 0, "net_spin_μB": 0, "structure_in_HSE06": {"point_group_within_0.04_Å": "m", "in_words": "One Sn has 4 Si at 2.55 to 2.67 Å, and lies 0.33 Å from a site of Si, which in the perfect crystal has 4 neighbours at a mean 2.35 Å. One C lies between the sites, with 3 Si at 1.74 to 1.79 Å. One Si has 1 C at 1.74 Å and 2 Si at 2.30 Å, and lies 0.62 Å from a site of Si, which in the perfect crystal has 4 neighbours at a mean 2.35 Å. The host's other largest moves are Si by 0.57 Å.", "nearest_atoms_Å": ["Sn -1.64 1.65 0.19", "Si 0.68 -0.68 0.75", "C 0.96 -0.97 -0.94", "Si -0.22 0.22 -1.56", "Si 2.18 -2.18 -1.45", "Si 2.25 0.66 1.76", "Si -0.66 -2.25 1.76", "Si -3.31 0.39 1.65", "Si -0.39 3.31 1.65", "Si -3.19 3.19 -1.25"]}, "elastic_dipole_eV": {"HSE06": [6.7, 6.7, 21.9, 3.3, -3.3, 4.9], "DD-r²SCAN": [6.7, 6.7, 22.3, 3.4, -3.4, 5.0], "r²SCAN": [6.6, 6.6, 22.0, 3.3, -3.3, 5.0]}, "relaxation_volume_Å3": {"HSE06": 19.2, "DD-r²SCAN": 19.3, "r²SCAN": 19.4}, "slopes_of_the_formation_energy": {"meV_per_%_of_biaxial_strain": {"(0 0 1)": {"HSE06": 29, "DD-r²SCAN": 30, "r²SCAN": 30}, "(0 1 0), (1 0 0)": {"HSE06": -236, "DD-r²SCAN": -241, "r²SCAN": -237}}, "meV_per_%_of_strain_under_uniaxial_stress": {"[1 1 0]": {"HSE06": -38, "DD-r²SCAN": -39, "r²SCAN": -39}, "[1 -1 0]": {"HSE06": 65, "DD-r²SCAN": 67, "r²SCAN": 67}, "[1 0 -1], [0 1 1]": {"HSE06": -146, "DD-r²SCAN": -149, "r²SCAN": -147}, "[1 0 1], [0 1 -1]": {"HSE06": -75, "DD-r²SCAN": -77, "r²SCAN": -76}}}}, {"charge": -1, "net_spin_μB": 1, "structure_in_HSE06": {"point_group_within_0.04_Å": "m", "in_words": "One Sn has 4 Si at 2.55 to 2.63 Å, and lies 0.35 Å from a site of Si, which in the perfect crystal has 4 neighbours at a mean 2.35 Å. One C lies between the sites, with 3 Si at 1.76 to 1.79 Å. One Si has 1 C at 1.76 Å and 2 Si at 2.29 Å, and lies 0.71 Å from a site of Si, which in the perfect crystal has 4 neighbours at a mean 2.35 Å. The host's other largest moves are Si by 0.55 Å. The largest moments, in μB, are 0.29 on Si.", "nearest_atoms_Å": ["Sn -1.59 1.59 0.13", "Si 0.64 -0.64 0.79", "C 0.95 -0.95 -0.92", "Si -0.21 0.21 -1.60", "Si 2.16 -2.16 -1.43", "Si 2.31 0.59 1.76", "Si -0.59 -2.31 1.76", "Si -3.25 0.36 1.62", "Si -0.35 3.25 1.62", "Si -3.17 3.17 -1.26"]}, "elastic_dipole_eV": {"HSE06": [5.5, 5.5, 22.0, 1.1, -1.1, 4.1], "DD-r²SCAN": [5.6, 5.6, 22.5, 1.2, -1.2, 4.0], "r²SCAN": [5.4, 5.4, 22.0, 1.3, -1.3, 4.0]}, "relaxation_volume_Å3": {"HSE06": 18.0, "DD-r²SCAN": 18.2, "r²SCAN": 18.1}, "relaxation_volume_with_the_Fermi_level_at_the_conduction_band_Å3": {"HSE06": 20.8, "DD-r²SCAN": 20.9, "r²SCAN": 20.9}, "slopes_of_the_formation_energy": {"meV_per_%_of_biaxial_strain": {"(0 0 1)": {"HSE06": 53, "DD-r²SCAN": 53, "r²SCAN": 54}, "(0 1 0), (1 0 0)": {"HSE06": -234, "DD-r²SCAN": -240, "r²SCAN": -235}}, "meV_per_%_of_strain_under_uniaxial_stress": {"[1 1 0]": {"HSE06": -19, "DD-r²SCAN": -18, "r²SCAN": -17}, "[1 -1 0]": {"HSE06": 68, "DD-r²SCAN": 68, "r²SCAN": 68}, "[1 0 -1], [0 1 1]": {"HSE06": -122, "DD-r²SCAN": -125, "r²SCAN": -123}, "[1 0 1], [0 1 -1]": {"HSE06": -97, "DD-r²SCAN": -100, "r²SCAN": -97}}}}], "levels": [{"transition": "(+1/0)", "above_the_valence_band_eV": {"HSE06": 0.31, "DD-r²SCAN": 0.3, "r²SCAN": 0.11}, "growth_of_its_distance_from_the_valence_band_meV_per_GPa": {"HSE06": -7, "DD-r²SCAN": -7, "r²SCAN": -8}, "growth_of_its_distance_from_the_conduction_band_meV_per_GPa": {"HSE06": -10, "DD-r²SCAN": -10, "r²SCAN": -10}}, {"transition": "(0/-1)", "above_the_valence_band_eV": {"HSE06": 1.05, "DD-r²SCAN": 0.97, "r²SCAN": 0.74}, "growth_of_its_distance_from_the_valence_band_meV_per_GPa": {"HSE06": -8, "DD-r²SCAN": -7, "r²SCAN": -8}, "growth_of_its_distance_from_the_conduction_band_meV_per_GPa": {"HSE06": -10, "DD-r²SCAN": -10, "r²SCAN": -10}}], "agreement_of_the_methods": "Each of the defect's volumes and slopes has 3 methods. Of the 26 that aren't close to zero, they agree on every sign, and their range is a median 2% of the largest size. They agree on the order of the charges' volumes.", "series_in_HSE06": {"hydrostatic_pressure": {"volume_change_%": [-1.5, 0.0, 1.5], "pressure_GPa": [1.52, 0.0, -1.42], "band_gap_eV": [1.109, 1.136, 1.162], "charge_+1": {"change_in_formation_energy_meV": [189, 0, -185], "the_same_at_the_conduction_band_meV": [162, 0, -159], "mean_distance_from_C_to_its_3_nearest_Si_Å": [1.804, 1.808, 1.813], "mean_distance_from_Sn_to_its_4_nearest_Si_Å": [2.594, 2.604, 2.617]}, "charge_0": {"change_in_formation_energy_meV": [178, 0, -175], "mean_distance_from_Sn_to_its_4_nearest_Si_Å": [2.587, 2.598, 2.61], "mean_distance_from_C_to_its_3_nearest_Si_Å": [1.767, 1.77, 1.774]}, "charge_-1": {"change_in_formation_energy_meV": [166, 0, -164], "mean_distance_from_Sn_to_its_4_nearest_Si_Å": [2.575, 2.586, 2.599], "mean_distance_from_C_to_its_3_nearest_Si_Å": [1.775, 1.778, 1.782]}, "(+1/0)_above_the_valence_band_eV": [0.294, 0.305, 0.315], "(0/-1)_above_the_valence_band_eV": [1.04, 1.052, 1.063]}, "biaxial_strain_on_(0 0 1)_unless_another_is_named": {"strain_%": [-2.0, -1.0, 0.0, 1.0, 2.0], "stress_GPa": [-3.92, -1.9, 0.0, 1.8, 3.49], "volume_change_per_unit_strain": 1.26, "band_gap_eV": [0.89, 1.015, 1.136, 0.965, 0.799], "rise_of_the_valence_top_beyond_its_mean_slope_meV": [97, 46, 0, 86, 169], "what_spin–orbit_coupling_would_add_to_that_rise_meV": [0, 0, 0, -14, -16], "charge_+1": {"plane": ["(0 0 1)", "(0 0 1)", null, "(0 1 0)", "(0 1 0)"], "change_in_formation_energy_meV": [80, 42, 0, -152, -311], "the_same_at_the_conduction_band_meV": [-166, -79, 0, -323, -648], "mean_distance_from_C_to_its_3_nearest_Si_Å": [1.798, 1.804, 1.808, 1.812, 1.816], "mean_distance_from_Sn_to_its_4_nearest_Si_Å": [2.589, 2.596, 2.604, 2.614, 2.622]}, "charge_0": {"plane": ["(0 0 1)", "(0 0 1)", null, "(0 1 0)", "(0 1 0)"], "change_in_formation_energy_meV": [-75, -33, 0, -246, -507], "mean_distance_from_Sn_to_its_4_nearest_Si_Å": [2.581, 2.589, 2.598, 2.607, 2.611], "mean_distance_from_C_to_its_3_nearest_Si_Å": [1.764, 1.767, 1.77, 1.775, 1.781]}, "charge_-1": {"plane": ["(0 0 1)", "(0 0 1)", null, "(0 1 0)", "(0 1 0)"], "change_in_formation_energy_meV": [-223, -104, 0, -324, -654], "mean_distance_from_Sn_to_its_4_nearest_Si_Å": [2.564, 2.575, 2.586, 2.596, 2.606], "mean_distance_from_C_to_its_3_nearest_Si_Å": [1.772, 1.775, 1.778, 1.782, 1.786]}, "(+1/0)_above_the_valence_band_eV": [0.15, 0.229, 0.305, 0.211, 0.109], "(0/-1)_above_the_valence_band_eV": [0.904, 0.981, 1.052, 0.974, 0.906], "notes": ["At -2%, +1% and +2%, (0/-1) lies in the conduction band, so the charge -1 isn't stable in the gap there, though the supercell holds it."]}, "uniaxial_stress_along_[1 1 0]_unless_another_is_named": {"strain_%": [-1.0, 0.0, 1.0], "stress_GPa": [-1.76, 0.0, 1.7], "volume_change_per_unit_strain": 0.59, "band_gap_eV": [1.027, 1.136, 1.048], "rise_of_the_valence_top_beyond_its_mean_slope_meV": [74, 0, 40], "what_spin–orbit_coupling_would_add_to_that_rise_meV": [-13, 0, -5], "charge_+1": {"direction": ["[1 -1 0]", null, "[1 0 1]"], "change_in_formation_energy_meV": [10, 0, -108], "the_same_at_the_conduction_band_meV": [-99, 0, -196], "mean_distance_from_C_to_its_3_nearest_Si_Å": [1.805, 1.808, 1.81], "mean_distance_from_Sn_to_its_4_nearest_Si_Å": [2.602, 2.604, 2.613]}, "charge_0": {"direction": ["[1 -1 0]", null, "[1 0 -1]"], "change_in_formation_energy_meV": [-69, 0, -148], "mean_distance_from_Sn_to_its_4_nearest_Si_Å": [2.595, 2.598, 2.608], "mean_distance_from_C_to_its_3_nearest_Si_Å": [1.767, 1.77, 1.772]}, "charge_-1": {"direction": ["[1 -1 0]", null, "[1 0 -1]"], "change_in_formation_energy_meV": [-146, 0, -163], "mean_distance_from_Sn_to_its_4_nearest_Si_Å": [2.581, 2.586, 2.593], "mean_distance_from_C_to_its_3_nearest_Si_Å": [1.775, 1.778, 1.78]}, "(+1/0)_above_the_valence_band_eV": [0.226, 0.305, 0.265], "(0/-1)_above_the_valence_band_eV": [0.975, 1.052, 1.037]}}, "run_times": ["HSE06 relaxation and search for lower states of the perfect supercell, in the DFT code (256 atoms): 30 s on one H200.", "HSE06 relaxation and search for lower states, in the DFT code, 3 runs (257 atoms): 45 to 53 s each on one H100.", "HSE06 relaxations and searches for lower states under strain of the perfect supercell, in the DFT code, 3 runs (256 atoms): 59 to 105 s each on one H100.", "HSE06 relaxations and searches for lower states under strain of the perfect supercell, in the DFT code, 3 runs (256 atoms): 56 to 65 s each on one H200.", "HSE06 relaxations and searches for lower states under strain, in the DFT code, 3 runs (257 atoms): 262 to 307 s each on one H100.", "DD-r²SCAN relaxation and search for lower states of the perfect supercell, in the DFT code (256 atoms): 47 s on one H200.", "DD-r²SCAN relaxation and search for lower states, in the DFT code, 3 runs (257 atoms): 50 to 56 s each on one H100.", "r²SCAN relaxation and search for lower states of the perfect supercell, in the DFT code (256 atoms): 158 s on 16 vCPUs (AMD EPYC).", "r²SCAN relaxation and search for lower states, in the DFT code, 3 runs (257 atoms): 291 to 948 s each on 16 vCPUs (AMD EPYC, Intel Xeon)."]}